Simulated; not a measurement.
{"series": "Adsorption of the hydrides of C, N, O and F on α-quartz SiO₂(0001) with 9.7 F per nm²", "what_changes": "the element", "about": "These values are gathered from the members' own records, and the series may have further members that aren't given here. A pair of members is compared in the methods that have both. The methods disagree on it if two put it in opposite orders, each by more than any stated margin, and it's otherwise too close to tell if one is within that margin. Signs are counted likewise. A percentage is null where the mean size is within the margin. Agreement between methods doesn't show that they're right.", "quantities": [{"quantity": "adsorption energy, in eV", "methods_and_checks": ["Plane-wave PAW DFT, with one adsorbate in a periodic slab's cell. A learned potential proposed the poses, r²SCAN+rVV10 relaxed the best, and the other functionals took its lowest structure, which they relaxed again on metals and left as it was elsewhere, so another form may be lower in them. Each value is for the lowest structure found in which the adsorbate stays whole, counted from the clean slab and the free adsorbate, and is negative for binding. A member that reacted in every start, or in effect in its lowest structure, is missing. Reactions weren't searched for and no barrier was calculated, so a member with no remark on a lower product may be only metastable too. Members can also differ in their cell, as each one's coverage shows, and unlike surfaces in their slab's thickness and in how fully they're ended."], "members": [{"member": "CH4", "note": "0.7 per nm²; no bond to the surface; its class is unchecked against measurements", "r²SCAN+rVV10": -0.14, "rev-vdW-DF2": -0.1, "RPBE-D3": -0.12, "HSE06-D3": -0.13, "ωB97M-V": -0.13}, {"member": "NH3", "note": "0.7 per nm²; N bonded to the surface's Si at 2.04 Å, hydrogen-bonded; its class is unchecked against measurements", "r²SCAN+rVV10": -0.67, "rev-vdW-DF2": -0.6, "RPBE-D3": -0.48, "HSE06-D3": -0.62, "ωB97M-V": -0.63}, {"member": "H2O", "note": "0.7 per nm²; hydrogen-bonded; its class is unchecked against measurements", "r²SCAN+rVV10": -0.36, "rev-vdW-DF2": -0.27, "RPBE-D3": -0.21, "HSE06-D3": -0.28, "ωB97M-V": -0.33}, {"member": "HF", "note": "0.7 per nm²; hydrogen-bonded; its class is unchecked against measurements", "r²SCAN+rVV10": -0.31, "rev-vdW-DF2": -0.22, "RPBE-D3": -0.18, "HSE06-D3": -0.23, "ωB97M-V": -0.27}], "agreement": {"margin": 0.05, "all methods": {"on_each_member's_sign": {"agree": 4, "disagree": 0}, "on_each_pair's_order": {"agree": 5, "disagree": 0, "too_close_to_tell": 1}}, "rev-vdW-DF2 against r²SCAN+rVV10": {"on_each_member's_sign": {"agree": 4, "disagree": 0}, "on_each_pair's_order": {"agree": 5, "disagree": 0, "too_close_to_tell": 1}, "mean_difference": 0.0725, "mean_absolute_difference_as_percent_of_the_mean_size": 19.6, "mean_absolute_difference_in_changes_between_members_as_percent_of_their_mean_size": 10.4}, "RPBE-D3 against r²SCAN+rVV10": {"on_each_member's_sign": {"agree": 4, "disagree": 0}, "on_each_pair's_order": {"agree": 5, "disagree": 0, "too_close_to_tell": 1}, "mean_difference": 0.123, "mean_absolute_difference_as_percent_of_the_mean_size": 33.1, "mean_absolute_difference_in_changes_between_members_as_percent_of_their_mean_size": 32.3}, "HSE06-D3 against r²SCAN+rVV10": {"on_each_member's_sign": {"agree": 4, "disagree": 0}, "on_each_pair's_order": {"agree": 5, "disagree": 0, "too_close_to_tell": 1}, "mean_difference": 0.055, "mean_absolute_difference_as_percent_of_the_mean_size": 14.9, "mean_absolute_difference_in_changes_between_members_as_percent_of_their_mean_size": 14.6}, "ωB97M-V against r²SCAN+rVV10": {"on_each_member's_sign": {"agree": 4, "disagree": 0}, "on_each_pair's_order": {"agree": 5, "disagree": 0, "too_close_to_tell": 1}, "mean_difference": 0.03, "mean_absolute_difference_as_percent_of_the_mean_size": 8.1, "mean_absolute_difference_in_changes_between_members_as_percent_of_their_mean_size": 6.1}}}]}